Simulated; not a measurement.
{"formula": "Gd2Sc2Ge2C", "space_group": "I4/mmm", "property": "magnetic ground state among collinear orders", "method": {"name": "r²SCAN", "program": "dft", "known_error": "On compounds whose moments are Gd's in our tests, it told rightly whether a magnet has a net moment or is an antiferromagnet in 74 of 88, and gave a net moment to 14 of the 68 antiferromagnets. Its competing phases and elements may have used any of our builds. Put on one zero, their energies agreed within 0.13 meV per atom in nine of ten, but about one magnetic run in fifty ended in another state."}, "notes": ["The moments are spins alone, and a site's is that within a sphere whose radius is about 0.4 of its atom's shortest bond.", "r²SCAN can choose the wrong magnetic order in a metal."], "caution": "Some of these results are doubtful; see the notes after them.", "structure": {"cell": {"a": 4.408, "c": 15.229}, "sites": [["Gd", "4e", 0, 0, 0.1653], ["Sc", "4c", 0, 0.5, 0], ["Ge", "4e", 0, 0, 0.3683], ["C", "2a", 0, 0, 0]], "relaxed_in": "r²SCAN", "starting_structure": "a guess, made by putting other elements into another crystal's structure, and relaxing or resizing it with learned potentials"}, "values": {"magnetic_order": "antiferromagnetic", "kind_of_order_is_decided_in_this_method": true, "net_moment_μB_per_formula_unit": 0.0, "site_moments_μB": {"Gd": [6.98, -6.98]}, "list_of_orders": [{"order": "the ground state's order (spins opposed in half of the Gd–Gd pairs at 4.05 Å, half at 4.41 Å and all at 5.03 Å)", "energy_meV_per_magnetic_atom": -3.3}, {"order": "spins opposed in half of the Gd–Gd pairs at 4.05 Å, half at 4.41 Å and none at 5.03 Å", "energy_meV_per_magnetic_atom": -3.2}, {"order": "spins opposed in half of the Gd–Gd pairs at 4.05 Å, all at 4.41 Å and all at 5.03 Å", "energy_meV_per_magnetic_atom": -1.4}, {"order": "spins opposed in none of the Gd–Gd pairs at 4.05 Å, none at 4.41 Å and all at 5.03 Å", "energy_meV_per_magnetic_atom": -1.1}, {"order": "parallel spins", "energy_meV_per_magnetic_atom": 0}, {"order": "spins opposed in all of the Gd–Gd pairs at 4.05 Å, none at 4.41 Å and none at 5.03 Å", "energy_meV_per_magnetic_atom": 0.8}]}, "ground_state": {"method": "r²SCAN", "program": "dft", "energy_above_hull_meV_per_atom": 0}, "notes_on_the_results": {"notes": ["By their coarse meshes of k-points, the list's energies can be several meV off.", "Spins are opposed in half of the Gd–Gd pairs at 4.05 Å and in half at 4.41 Å. The spins form (101) layers 1.4 to 2.8 Å apart, two up and two down.", "This is the lowest state found from eight collinear starts. The list's distances and energies, per Gd, are from rougher runs with fewer k-points, on the structure relaxed from parallel spins. With the full k-points, and relaxed only where that promised a gain, this state lies 5.2 meV per Gd below parallel spins. Relaxing this order promised next to no gain, so its structure is the one to which the parallel start relaxed. The list leaves out further states, from +1.3 up."]}}